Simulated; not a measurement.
{"material": "perovskite SrTiO₃ with 1 Zr for Ti in 4 formula units, stress-free", "wanted": "its energy against competing phases", "series": ["perovskite SrTiO₃ with n times 1 Zr for Ti, in the lowest arrangement found, stress-free: the share changes", "perovskite SrTiO₃ with n times 1 Zr for Ti, with its cations in a quasi-random order, stress-free: the share changes", "perovskite SrTiO₃ with 1 M for Ti in 4 formula units, stress-free: M changes"], "method": "Plane-wave PAW DFT in VASP 6.6.1 (a patched build, r10), at 0 K and without spin, in a neutral periodic cell, Sr₄Ti₃ZrO₁₂. It has a cutoff of 600 eV, mostly the GW potentials, a correction for Pulay stress, and 16 k-points, moved a quarter of a step off Γ. The learned potential PET-MAD searched for distortions from 34 shaken starts, and PBEsol relaxed its lowest 3 minima and went on from the lowest. Each functional relaxed the atoms and the lattice itself, and went on downhill wherever a vibration at Γ was unstable, alone or with a strain, whose stiffness was taken from the learned potential. So only distortions with this cell's period were tried. Each other phase has its own search and relaxations, in a cell and on a k-mesh of its own. HSE06's energies are for the r²SCAN+rVV10 structures, as PBEsol's on a fine k-mesh plus the hybrid's change from it on a coarse one.", "definitions": "A formula unit is that of the undoped host, SrTiO₃, with its share of any added or missing atoms. Energies have no zero-point or thermal part, and no surfaces. A cell's framework is the bonds of the cations on Ti's sites, up to 1.3 times each one's mean length. The cell counts as its phase while it keeps most of the ideal framework's bonds, gains few others, and keeps roughly its shape, so it may be tilted, distorted, or rebuilt around a dopant. Coordinations are Hoppe's effective ones. Other compounds of these elements, which weren't tried, may lie lower.", "known_errors": ["These energies have no check against measurements for such oxides.", "In four cases, finer k-meshes moved these energies by up to 1.5 meV per formula unit (6% of that difference), and HSE06's by up to 4 meV (1% of that one).", "A doped cell is one arrangement, and not an average over them. So the arrangement, and the cell's shape, can decide the sign of a change, and of a trend with the share.", "The learned potential slightly favours polar forms. Of the first 135 cells that were searched again from another seed, two ended lower, by 1 and 4 meV per formula unit. "], "a_formula_unit_could_split_into": {"perovskite SrTiO₃": 0.75, "perovskite SrZrO₃": 0.25}, "its energy over the compounds into which it could split, in meV per formula unit": {"r²SCAN+rVV10": 60.2, "PBEsol": 56.7, "LDA": 65.8, "HSE06": 56.6, "methods_agree_on_the_sign": "yes"}, "each_phase_in_r²SCAN+rVV10": {"perovskite": {"space_group": "P1", "a_b_c_A": [3.93, 3.929, 4.0], "volume_per_formula_unit_A3": 61.77, "mean_bond_A_and_coordination": {"Sr": [2.738, 10.7], "Zr": [2.07, 6.0], "Ti": [1.949, 5.7]}, "framework's_bonds": {"ideal": 24, "lost": 0, "new": 0}, "largest_shift_from_an_ideal_site_A": 0.4, "HSE06_gap_eV": 3.69}, "perovskite SrTiO₃": {"space_group": "Cc", "a_b_c_A": [3.899, 3.899, 3.894], "volume_per_formula_unit_A3": 59.2, "mean_bond_A_and_coordination": {"Sr": [2.743, 11.7], "Ti": [1.949, 5.9]}, "framework's_bonds": {"ideal": 24, "lost": 0, "new": 0}, "largest_shift_from_an_ideal_site_A": 0.13, "HSE06_gap_eV": 3.49}, "perovskite SrZrO₃": {"space_group": "Pnma", "a_b_c_A": [4.103, 4.103, 4.095], "volume_per_formula_unit_A3": 68.93, "mean_bond_A_and_coordination": {"Sr": [2.671, 7.8], "Zr": [2.097, 6.0]}, "framework's_bonds": {"ideal": 24, "lost": 0, "new": 0}, "largest_shift_from_an_ideal_site_A": 0.45, "HSE06_gap_eV": 5.35}}, "run_times": ["a search with the learned potential PET-MAD, 3 runs (20 atoms): 70 to 157 s each on 16 vCPUs (AMD EPYC).", "PBEsol relaxation in VASP, 8 runs (20 atoms): 110 to 1,094 s each on 16 vCPUs (AMD EPYC, Intel Xeon).", "PBEsol forces on displaced atoms in VASP, 11 runs (20 atoms): 511 to 1,348 s each on 16 vCPUs (AMD EPYC, Intel Xeon).", "r²SCAN+rVV10 relaxation in VASP, 5 runs (20 atoms): 293 to 1,253 s each on 16 vCPUs (AMD EPYC, Intel Xeon).", "PBEsol permittivity and Born charges by perturbation theory in VASP, 4 runs (20 atoms): 682 to 1,308 s each on 16 vCPUs (AMD EPYC).", "r²SCAN+rVV10 forces on displaced atoms in VASP, 14 runs (20 atoms): 504 to 953 s each on 16 vCPUs (AMD EPYC, Intel Xeon).", "r²SCAN+rVV10 relaxation under constant forces in VASP, 5 runs (20 atoms): 691 to 1,386 s each on 16 vCPUs (AMD EPYC, Intel Xeon).", "r²SCAN+rVV10 levels on a fine mesh in VASP (20 atoms): 286 s on 16 vCPUs (Intel Xeon).", "PBEsol relaxation under constant forces in VASP, 2 runs (20 atoms): 312 to 692 s each on 16 vCPUs (AMD EPYC).", "PBEsol levels on a fine mesh in VASP, 4 runs (20 atoms): 176 to 253 s each on 16 vCPUs (AMD EPYC).", "LDA relaxation in VASP, 3 runs (20 atoms): 265 to 856 s each on 16 vCPUs (AMD EPYC).", "LDA forces on displaced atoms in VASP, 7 runs (20 atoms): 135 to 700 s each on 16 vCPUs (AMD EPYC).", "LDA permittivity and Born charges by perturbation theory in VASP (20 atoms): 459 s on 16 vCPUs (AMD EPYC).", "LDA relaxation under constant forces in VASP, 2 runs (20 atoms): 420 to 750 s each on 16 vCPUs (AMD EPYC).", "LDA levels on a fine mesh in VASP (20 atoms): 189 s on 16 vCPUs (AMD EPYC).", "HSE06 single point in VASP, 3 runs (20 atoms): 371 to 494 s each on 32 vCPUs (AMD EPYC).", "dielectric-dependent hybrid single point in VASP (20 atoms): 470 s on 32 vCPUs (Intel Xeon)."]}